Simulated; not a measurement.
{"material": "Pnna BiNbO₄(110) on Pbcn AlTaO₄(010)", "family": "junctions of semiconductors and insulators", "design": {"substrate": "AlTaO4", "film": "BiNbO4", "fit": 1}, "method": "One abrupt interface between two stoichiometric slabs in vacuum, at 0 K, with the film strained to the substrate. Indices are on the axes of each space group's standard setting. Each crystal was relaxed beforehand in r²SCAN+rVV10 in VASP. The learned potential PET-MAD ranked its faces and endings, and with D3 chose the arrangement, and but for magnetic metals and some other magnets set the film's thinning and inner displacements and each slab's far face, which DFT holds as they are. r²SCAN+rVV10 in our DFT code (PAW, 480 eV, dipole correction) relaxed up to 6 Å on each side of the interface, and the same atoms of each slab alone, for up to three pairs of endings. The values are those of the pair with the highest work of separation less the cost of its two cuts, which is the potential's less what the bare slabs gain in DFT. Band edges are those of the unstrained bulk crystals in HSE06, plus any spin–orbit shift from r²SCAN in VASP, lined up by the atoms' potentials in each slab's middle, and followed to the interface along any field there.", "check_against_measurements": {"summary": "The valence offsets were compared with published measurements on 103 pairs, whatever face was measured, and the conduction offsets on 40, many of them derived from measured gaps. They were 0.91 and 0.93 eV off (root mean square). Half of the valence offsets were within 0.38 eV, but 19 missed by over 1 eV, and the worst by 3.9 eV. Sorted afterwards, those with a face that is said to be made neutral by a partly filled plane, or with a warning of a field, did no better than predicting no change, and those with a gap of over 6 eV were about 1.2 eV off. The work and the dipole are unchecked. About a fifth of the library was added after this comparison: most of its magnets, ordered alloys and semimetals, every crystal of over 24 atoms, and those with Pr, Nd or a noble gas.", "properties": {"valence offset": {"bar": "missed, with a mean error in a change of 0.92 eV, against a bar of 0.35 and 1.76 for predicting no change", "least_change_taken_as_resolved": "0.95 eV"}, "conduction offset": {"bar": "missed, with a mean error in a change of 0.70 eV, against a bar of 0.35 and 1.42 for predicting no change", "least_change_taken_as_resolved": "0.95 eV"}}}, "warnings": ["Nothing tests how far the two crystals would react in time, or whether this interface could be grown. Other faces, endings or oxygen contents can give very different values."], "caution": "Some of these results are doubtful; see the notes after them.", "substrate": {"formula": "AlTaO4", "space_group": "Pbcn", "lattice_lengths_A": [4.462, 11.259, 4.749], "face": "(010)", "cells_in_the_ending": 1, "outer_planes_before_relaxing": "AlO₂, TaO₂ at 1.4 Å, TaO₂ at 2.9 Å", "on_the_relaxed_bare_face": "each element's outermost atom lies at a depth of 0.0 Å for O, 0.4 Å for Al and 1.2 Å for Ta", "hse06_gap_eV": 4.98, "r2scan_rvv10_gap_without_spin_orbit_coupling_eV": 3.94, "spin_orbit_coupling_included": true, "bare_ionisation_energy_eV": 7.74, "bare_electron_affinity_eV": 2.75}, "film": {"formula": "BiNbO4", "space_group": "Pnna", "lattice_lengths_A": [5.681, 11.672, 4.98], "face": "(110)", "cells_in_the_ending": 1, "outer_planes_before_relaxing": "O, O at 0.3 Å, Nb at 0.8 Å, O₂ at 1.2 Å (the cut goes through a plane of NbO₂, and leaves it partly filled, with O)", "on_the_relaxed_bare_face": "each element's outermost atom lies at a depth of 0.0 Å for O, 1.0 Å for Nb and 1.3 Å for Bi", "note": "The lattice lengths are the unstrained crystal's, and the bare levels the strained film's.", "hse06_gap_eV": 4.14, "r2scan_rvv10_gap_without_spin_orbit_coupling_eV": 3.42, "spin_orbit_coupling_included": true, "bare_ionisation_energy_eV": 7.9, "bare_electron_affinity_eV": 3.76}, "fit": "1 cell of BiNbO₄(110) on 3 of AlTaO₄(010), with [001] along [001], in 63.6 Å² and 240 atoms; the film is strained by +3.1% and −4.6% in the plane and +1.0% along its normal", "values": {"valence_offset_eV": -0.13, "conduction_offset_eV": -0.97, "work_of_separation_J_per_m2": 1.74, "shortest_distance_across_A": 1.78, "interface_dipole_eV": 0.04, "alignment": "between types I and II, as the two valence edges are nearly level"}, "standard_errors": {}, "definitions": {"valence_offset_eV": "The film's valence edge less the substrate's.", "conduction_offset_eV": "The film's conduction edge less the substrate's.", "work_of_separation_J_per_m2": "The energy to part the interface into two relaxed slabs, with the film still strained.", "shortest_distance_across_A": "The shortest distance between an atom of the substrate and one of the film.", "interface_dipole_eV": "How far joining raises the film's levels against the substrate's, from where a common vacuum level puts them."}, "search": ["the learned potential PET-MAD, with D3's dispersion, relaxed 32 placings of 2 pairs of endings, and has a work of separation of 1.73 J/m² for this one", "AlTaO₄ ends, before relaxing and in one cell of its face, in AlO₂, TaO₂ at 1.4 Å, TaO₂ at 2.9 Å", "BiNbO₄ ends, before relaxing and in one cell of its face, in O, O at 0.3 Å, Nb at 0.8 Å, O₂ at 1.2 Å (the cut goes through a plane of NbO₂, and leaves it partly filled, with O)"], "other_endings": ["in the same DFT with BiNbO₄ ending in O, O at 0.6 Å, O at 0.9 Å, Nb at 1.4 Å (the cut goes through a plane of O₂, and leaves it partly filled, with O), which ranks 0.24 J/m² behind: valence offset −0.52 eV, conduction offset −1.36 eV, dipole −0.07 eV and work of separation 1.34 J/m², with a bare ionisation energy of 8.19 eV for BiNbO₄ and O–Al nearest across (its joined cell's furthest atom, of O, moved 1.32 Å; less sure, for a rearranged joined cell and a rearranged bare slab)"], "bonding": "shortest distance across 1.78 Å (O–Al, the film's atom first); contacts within 1.17 times their covalent radii and 0.7 Å of both atoms' shortest: O–Al 4.7 per nm² at 1.78–1.85 Å, Nb–O 1.6 per nm² at 1.99 Å, Bi–O 3.1 per nm² at 2.35–2.44 Å", "structure": {"cell_A": [[0.0, 4.749, 0.0], [-13.388, 0.0, 0.0], [0.0, 0.0, 57.6]], "symbols": "O O Al Ta O O O O Ta Al O O O O Al Ta O O O O Ta Al O O O O Al Ta O O O O Ta Al O O O O Al Ta O O O O Ta Al O O O O Al Ta O O O O Ta Al O O O O Al Ta O O O O Ta Al O O O O Al Ta O O O O Ta Al O O O O Al Ta O O O O Ta Al O O O O Al Ta O O O O Ta Al O O O O Al Ta O O O O Ta Al O O O O Al Ta O O O O Ta Al O O O O Al Ta O O O O Ta Al O O O O Nb O O Bi Bi O O Nb O O O O Nb O O Bi Bi O O Nb O O O O Nb O O Bi Bi O O Nb O O O O Nb O O Bi Bi O O Nb O O O O Nb O O Bi Bi O O Nb O O O O Nb O O Bi Bi O O Nb O O O O Nb O O Bi Bi O O Nb O O O O Nb O O Bi Bi O O Nb O O", "substrate_atoms": 144, "positions_from_the_learned_potential_A": [[-7.74, 4.62, 7.09], [-5.64, 2.5, 7.09], [-8.92, 1.19, 7.45], [-6.69, 3.56, 8.27], [-7.96, 2.09, 8.63], [-5.43, 0.29, 8.63], [-7.69, 4.4, 10.01], [-5.7, 2.72, 10.01], [-8.93, 1.19, 10.31], [-6.69, 3.56, 11.38], [-7.74, 2.02, 11.51], [-5.65, 0.36, 11.52], [-5.66, 2.74, 12.79], [-7.73, 4.39, 12.79], [-6.69, 1.19, 12.88], [-8.93, 3.56, 14.04], [-5.68, 0.39, 14.26], [-7.7, 1.99, 14.26], [-5.47, 2.76, 15.67], [-7.91, 4.36, 15.67], [-6.69, 1.19, 15.89], [-8.93, 3.56, 17.05], [-5.5, 0.36, 17.14], [-7.89, 2.01, 17.14], [-7.89, 4.39, 18.42], [-5.5, 2.74, 18.42], [-8.93, 1.19, 18.51], [-6.69, 3.56, 19.67], [-7.91, 1.99, 19.89], [-5.47, 0.39, 19.89], [-7.7, 4.36, 21.3], [-5.68, 2.76, 21.3], [-8.93, 1.19, 21.52], [-6.69, 3.56, 22.68], [-7.73, 2.01, 22.77], [-5.66, 0.36, 22.77], [-5.63, 2.75, 24.08], [-7.72, 4.4, 24.04], [-6.68, 1.2, 24.17], [-8.91, 3.59, 25.26], [-5.7, 0.37, 25.54], [-7.7, 2.04, 25.52], [-5.35, 2.67, 27.01], [-8.04, 4.45, 26.94], [-6.67, 1.18, 27.2], [-8.98, 3.52, 28.17], [-5.77, 0.08, 28.31], [-7.67, 2.26, 28.51], [-3.28, 4.62, 7.09], [-1.18, 2.5, 7.09], [-4.46, 1.19, 7.45], [-2.23, 3.56, 8.27], [-3.5, 2.09, 8.63], [-0.96, 0.29, 8.63], [-3.22, 4.4, 10.01], [-1.24, 2.72, 10.01], [-4.46, 1.19, 10.31], [-2.23, 3.56, 11.38], [-3.27, 2.02, 11.51], [-1.19, 0.36, 11.52], [-1.19, 2.74, 12.79], [-3.27, 4.39, 12.79], [-2.23, 1.19, 12.88], [-4.46, 3.56, 14.04], [-1.22, 0.39, 14.26], [-3.24, 1.99, 14.26], [-1.01, 2.76, 15.67], [-3.45, 4.36, 15.67], [-2.23, 1.19, 15.89], [-4.46, 3.56, 17.05], [-1.04, 0.36, 17.14], [-3.42, 2.01, 17.14], [-3.42, 4.39, 18.42], [-1.04, 2.74, 18.42], [-4.46, 1.19, 18.51], [-2.23, 3.56, 19.67], [-3.45, 1.99, 19.89], [-1.01, 0.39, 19.89], [-3.24, 4.36, 21.3], [-1.22, 2.76, 21.3], [-4.46, 1.19, 21.52], [-2.23, 3.56, 22.68], [-3.27, 2.01, 22.77], [-1.19, 0.36, 22.77], [-1.2, 2.72, 24.05], [-3.27, 4.37, 24.09], [-2.25, 1.18, 24.18], [-4.46, 3.55, 25.35], [-1.21, 0.37, 25.53], [-3.2, 2.0, 25.58], [-0.92, 2.72, 26.99], [-3.48, 4.43, 27.01], [-2.22, 1.2, 27.28], [-4.4, 3.58, 28.35], [-1.19, 0.12, 28.59], [-3.23, 2.14, 28.45], [-12.21, 4.62, 7.09], [-10.1, 2.5, 7.09], [-13.39, 1.19, 7.45], [-11.16, 3.56, 8.27], [-12.42, 2.09, 8.63], [-9.89, 0.29, 8.63], [-12.15, 4.4, 10.01], [-10.16, 2.72, 10.01], [-0.0, 1.19, 10.31], [-11.16, 3.56, 11.38], [-12.2, 2.02, 11.51], [-10.11, 0.36, 11.52], [-10.12, 2.74, 12.79], [-12.19, 4.39, 12.79], [-11.16, 1.19, 12.88], [0.0, 3.56, 14.04], [-10.15, 0.39, 14.26], [-12.17, 1.99, 14.26], [-9.94, 2.76, 15.67], [-12.38, 4.36, 15.67], [-11.16, 1.19, 15.89], [0.0, 3.56, 17.05], [-9.96, 0.36, 17.14], [-12.35, 2.01, 17.14], [-12.35, 4.39, 18.42], [-9.96, 2.74, 18.42], [0.0, 1.19, 18.51], [-11.16, 3.56, 19.67], [-12.38, 1.99, 19.89], [-9.94, 0.39, 19.89], [-12.17, 4.36, 21.3], [-10.15, 2.76, 21.3], [0.0, 1.19, 21.52], [-11.16, 3.56, 22.68], [-12.19, 2.01, 22.77], [-10.12, 0.36, 22.77], [-10.12, 2.74, 24.05], [-12.21, 4.38, 24.05], [-11.15, 1.18, 24.12], [-0.05, 3.59, 25.27], [-10.16, 0.38, 25.49], [-12.16, 2.0, 25.49], [-9.93, 2.74, 26.91], [-12.37, 4.41, 26.9], [-11.23, 1.27, 27.09], [-13.23, 3.62, 28.24], [-10.07, 0.38, 28.44], [-12.28, 2.07, 28.37], [-1.41, 4.2, 50.51], [-12.04, 3.36, 50.33], [-0.41, 3.18, 49.51], [-7.52, 1.44, 49.1], [-4.79, 2.21, 49.22], [-3.56, 0.59, 48.86], [-10.44, 2.74, 49.14], [-1.69, 2.0, 48.65], [-12.16, 1.81, 48.27], [-6.44, 2.52, 48.2], [-0.19, 4.19, 47.93], [-7.97, 3.69, 47.88], [-10.69, 4.29, 47.76], [-5.11, 4.28, 47.51], [-12.24, 0.44, 46.97], [-6.38, 1.7, 46.53], [-3.4, 1.21, 46.74], [-1.94, 2.65, 46.33], [-8.49, 0.29, 46.44], [-0.36, 1.21, 45.94], [-10.91, 1.46, 45.86], [-4.93, 0.3, 45.69], [-12.14, 3.93, 45.34], [-6.71, 4.33, 45.17], [-9.25, 3.51, 45.02], [-3.74, 3.83, 44.92], [-10.95, 2.73, 44.5], [-4.92, 1.55, 44.25], [-2.09, 1.91, 44.16], [-0.55, 0.46, 43.8], [-7.23, 2.83, 43.79], [-12.44, 1.93, 43.42], [-9.63, 1.55, 43.33], [-3.57, 2.74, 43.08], [-10.82, 3.86, 42.7], [-5.36, 3.53, 42.61], [-7.89, 4.31, 42.39], [-2.44, 3.98, 42.31], [-9.68, 0.34, 41.92], [-3.62, 1.54, 41.67], [-0.8, 1.16, 41.58], [-12.7, 2.62, 41.2], [-6.01, 0.25, 41.21], [-11.16, 1.16, 40.84], [-8.33, 1.53, 40.75], [-2.29, 0.36, 40.5], [-9.53, 3.98, 40.11], [-4.07, 4.3, 40.04], [-6.61, 3.53, 39.8], [-1.16, 3.85, 39.73], [-8.39, 2.73, 39.34], [-2.36, 1.55, 39.09], [-12.92, 1.91, 39.0], [-11.37, 0.46, 38.64], [-4.67, 2.83, 38.63], [-9.88, 1.93, 38.26], [-7.07, 1.55, 38.16], [-1.0, 2.74, 37.92], [-8.25, 3.86, 37.54], [-2.8, 3.53, 37.45], [-5.33, 4.31, 37.23], [-13.26, 3.98, 37.15], [-7.12, 0.34, 36.76], [-1.05, 1.54, 36.51], [-11.63, 1.16, 36.42], [-10.13, 2.62, 36.04], [-3.45, 0.25, 36.05], [-8.6, 1.16, 35.68], [-5.77, 1.53, 35.59], [-13.16, 0.34, 35.36], [-6.99, 4.0, 34.93], [-1.5, 4.28, 34.91], [-4.07, 3.63, 34.6], [-12.03, 3.8, 34.6], [-5.76, 2.66, 34.13], [-13.22, 1.5, 33.88], [-10.36, 1.85, 33.86], [-8.65, 0.35, 33.59], [-2.2, 3.03, 33.29], [-7.34, 1.9, 33.12], [-4.5, 1.7, 33.01], [-11.86, 2.64, 32.87], [-5.9, 3.97, 32.39], [-0.18, 3.55, 32.17], [-2.68, 4.72, 32.13], [-10.71, 3.91, 32.1], [-4.64, 0.26, 31.54], [-11.79, 1.43, 31.4], [-8.89, 0.85, 31.1], [-7.47, 2.54, 30.84], [-0.51, 0.53, 30.84], [-5.72, 1.43, 30.59], [-4.17, 3.97, 30.08], [-10.49, 0.08, 30.38], [-12.4, 4.24, 29.77], [-9.66, 3.21, 29.83]], "relaxed_positions_A": [[-7.74, 4.62, 7.09], [-5.64, 2.5, 7.09], [-8.92, 1.19, 7.45], [-6.69, 3.56, 8.27], [-7.96, 2.09, 8.63], [-5.43, 0.29, 8.63], [-7.69, 4.4, 10.01], [-5.7, 2.72, 10.01], [-8.93, 1.19, 10.31], [-6.69, 3.56, 11.38], [-7.74, 2.02, 11.51], [-5.65, 0.36, 11.52], [-5.66, 2.74, 12.79], [-7.73, 4.39, 12.79], [-6.69, 1.19, 12.88], [-8.93, 3.56, 14.04], [-5.68, 0.39, 14.26], [-7.7, 1.99, 14.26], [-5.47, 2.76, 15.67], [-7.91, 4.36, 15.67], [-6.69, 1.19, 15.89], [-8.93, 3.56, 17.05], [-5.5, 0.36, 17.14], [-7.89, 2.01, 17.14], [-7.89, 4.39, 18.42], [-5.5, 2.74, 18.42], [-8.93, 1.19, 18.51], [-6.69, 3.56, 19.67], [-7.91, 1.99, 19.89], [-5.47, 0.39, 19.89], [-7.7, 4.36, 21.3], [-5.68, 2.76, 21.3], [-8.93, 1.19, 21.52], [-6.69, 3.56, 22.68], [-7.73, 2.01, 22.77], [-5.66, 0.36, 22.77], [-5.64, 2.75, 24.08], [-7.73, 4.4, 24.03], [-6.68, 1.2, 24.16], [-8.91, 3.59, 25.26], [-5.7, 0.36, 25.54], [-7.7, 2.03, 25.52], [-5.36, 2.66, 27.0], [-8.04, 4.45, 26.94], [-6.68, 1.18, 27.2], [-8.99, 3.52, 28.18], [-5.77, 0.08, 28.3], [-7.68, 2.26, 28.51], [-3.28, 4.62, 7.09], [-1.18, 2.5, 7.09], [-4.46, 1.19, 7.45], [-2.23, 3.56, 8.27], [-3.5, 2.09, 8.63], [-0.96, 0.29, 8.63], [-3.22, 4.4, 10.01], [-1.24, 2.72, 10.01], [-4.46, 1.19, 10.31], [-2.23, 3.56, 11.38], [-3.27, 2.02, 11.51], [-1.19, 0.36, 11.52], [-1.19, 2.74, 12.79], [-3.27, 4.39, 12.79], [-2.23, 1.19, 12.88], [-4.46, 3.56, 14.04], [-1.22, 0.39, 14.26], [-3.24, 1.99, 14.26], [-1.01, 2.76, 15.67], [-3.45, 4.36, 15.67], [-2.23, 1.19, 15.89], [-4.46, 3.56, 17.05], [-1.04, 0.36, 17.14], [-3.42, 2.01, 17.14], [-3.42, 4.39, 18.42], [-1.04, 2.74, 18.42], [-4.46, 1.19, 18.51], [-2.23, 3.56, 19.67], [-3.45, 1.99, 19.89], [-1.01, 0.39, 19.89], [-3.24, 4.36, 21.3], [-1.22, 2.76, 21.3], [-4.46, 1.19, 21.52], [-2.23, 3.56, 22.68], [-3.27, 2.01, 22.77], [-1.19, 0.36, 22.77], [-1.2, 2.72, 24.05], [-3.27, 4.37, 24.09], [-2.25, 1.18, 24.18], [-4.46, 3.55, 25.35], [-1.21, 0.37, 25.53], [-3.2, 1.99, 25.57], [-0.92, 2.71, 26.98], [-3.48, 4.42, 27.0], [-2.22, 1.19, 27.28], [-4.4, 3.58, 28.35], [-1.2, 0.11, 28.58], [-3.23, 2.14, 28.44], [-12.21, 4.62, 7.09], [-10.1, 2.5, 7.09], [-13.39, 1.19, 7.45], [-11.16, 3.56, 8.27], [-12.42, 2.09, 8.63], [-9.89, 0.29, 8.63], [-12.15, 4.4, 10.01], [-10.16, 2.72, 10.01], [-0.0, 1.19, 10.31], [-11.16, 3.56, 11.38], [-12.2, 2.02, 11.51], [-10.11, 0.36, 11.52], [-10.12, 2.74, 12.79], [-12.19, 4.39, 12.79], [-11.16, 1.19, 12.88], [0.0, 3.56, 14.04], [-10.15, 0.39, 14.26], [-12.17, 1.99, 14.26], [-9.94, 2.76, 15.67], [-12.38, 4.36, 15.67], [-11.16, 1.19, 15.89], [0.0, 3.56, 17.05], [-9.96, 0.36, 17.14], [-12.35, 2.01, 17.14], [-12.35, 4.39, 18.42], [-9.96, 2.74, 18.42], [0.0, 1.19, 18.51], [-11.16, 3.56, 19.67], [-12.38, 1.99, 19.89], [-9.94, 0.39, 19.89], [-12.17, 4.36, 21.3], [-10.15, 2.76, 21.3], [0.0, 1.19, 21.52], [-11.16, 3.56, 22.68], [-12.19, 2.01, 22.77], [-10.12, 0.36, 22.77], [-10.12, 2.74, 24.04], [-12.21, 4.38, 24.05], [-11.15, 1.18, 24.12], [-0.05, 3.59, 25.28], [-10.16, 0.39, 25.49], [-12.17, 2.0, 25.49], [-9.93, 2.74, 26.9], [-12.37, 4.4, 26.89], [-11.24, 1.27, 27.09], [-13.24, 3.62, 28.24], [-10.06, 0.38, 28.43], [-12.29, 2.07, 28.38], [-1.39, 4.19, 50.51], [-12.02, 3.35, 50.33], [-0.39, 3.18, 49.51], [-7.5, 1.44, 49.1], [-4.77, 2.21, 49.21], [-3.54, 0.59, 48.85], [-10.42, 2.73, 49.13], [-1.67, 2.0, 48.65], [-12.14, 1.81, 48.26], [-6.42, 2.51, 48.2], [-0.18, 4.18, 47.92], [-7.95, 3.68, 47.88], [-10.67, 4.28, 47.75], [-5.1, 4.28, 47.51], [-12.22, 0.44, 46.96], [-6.37, 1.7, 46.52], [-3.38, 1.21, 46.73], [-1.92, 2.64, 46.33], [-8.47, 0.29, 46.44], [-0.34, 1.21, 45.94], [-10.9, 1.45, 45.86], [-4.91, 0.3, 45.68], [-12.12, 3.92, 45.33], [-6.69, 4.33, 45.17], [-9.23, 3.51, 45.02], [-3.72, 3.83, 44.92], [-10.94, 2.72, 44.5], [-4.9, 1.55, 44.25], [-2.07, 1.91, 44.16], [-0.53, 0.46, 43.8], [-7.22, 2.83, 43.79], [-12.43, 1.92, 43.41], [-9.61, 1.55, 43.32], [-3.55, 2.73, 43.08], [-10.8, 3.85, 42.69], [-5.34, 3.52, 42.61], [-7.87, 4.31, 42.39], [-2.42, 3.97, 42.31], [-9.66, 0.34, 41.92], [-3.6, 1.53, 41.67], [-0.79, 1.15, 41.58], [-12.68, 2.62, 41.19], [-5.99, 0.25, 41.2], [-11.14, 1.16, 40.83], [-8.31, 1.53, 40.75], [-2.27, 0.35, 40.5], [-9.51, 3.98, 40.11], [-4.06, 4.3, 40.04], [-6.59, 3.53, 39.8], [-1.14, 3.84, 39.73], [-8.37, 2.72, 39.34], [-2.34, 1.55, 39.08], [-12.9, 1.91, 39.0], [-11.35, 0.46, 38.64], [-4.65, 2.83, 38.63], [-9.86, 1.92, 38.25], [-7.05, 1.55, 38.16], [-0.99, 2.73, 37.92], [-8.23, 3.85, 37.53], [-2.78, 3.52, 37.45], [-5.31, 4.31, 37.23], [-13.24, 3.97, 37.15], [-7.1, 0.34, 36.76], [-1.03, 1.53, 36.51], [-11.61, 1.15, 36.42], [-10.12, 2.62, 36.03], [-3.43, 0.25, 36.04], [-8.58, 1.16, 35.67], [-5.75, 1.53, 35.59], [-13.16, 0.35, 35.36], [-6.98, 4.0, 34.93], [-1.49, 4.26, 34.91], [-4.06, 3.64, 34.59], [-12.02, 3.78, 34.6], [-5.75, 2.66, 34.13], [-13.22, 1.49, 33.87], [-10.35, 1.84, 33.86], [-8.62, 0.35, 33.59], [-2.2, 3.03, 33.29], [-7.32, 1.91, 33.12], [-4.48, 1.72, 32.99], [-11.83, 2.67, 32.89], [-5.9, 3.99, 32.4], [-0.16, 3.55, 32.17], [-2.68, 4.73, 32.12], [-10.69, 3.91, 32.09], [-4.64, 0.27, 31.53], [-11.79, 1.41, 31.42], [-8.87, 0.84, 31.1], [-7.48, 2.54, 30.84], [-0.5, 0.53, 30.88], [-5.71, 1.45, 30.57], [-4.18, 3.97, 30.07], [-10.5, 0.12, 30.36], [-12.39, 4.25, 29.76], [-9.68, 3.21, 29.83]], "largest_force_eV_per_A": 0.018}, "notes_on_the_results": {"known_limit": "BiNbO₄'s gap here, which adds spin–orbit shifts from r²SCAN in VASP to HSE06's edges at a set of k-points, is probably wider than HSE06's own. ", "warnings": ["BiNbO₄'s bare levels, and so the dipole, are those of its partly filled plane, and may be far from a real surface's. So may the line-up, where the crystals hardly bond.", "The joined cell has rearranged, moving an atom of O in BiNbO₄ by 2.5 Å, and another search could end elsewhere."]}, "run_times": ["structure search with the learned potential PET-MAD and D3 (240 atoms): 877 s on 16 vCPUs (AMD EPYC).", "r²SCAN+rVV10 potentials and edges of a bulk crystal in our DFT code, 2 runs (24 atoms): 6 to 7 s each on 16 vCPUs (AMD EPYC).", "HSE06 band edges of a bulk crystal in our DFT code, 2 runs (24 atoms): 8 to 12 s each on 60 vCPUs (AMD EPYC).", "r²SCAN+rVV10 relaxation of a slab in our DFT code, 5 runs (96 to 240 atoms): 95 to 1,339 s each on 16 vCPUs (Intel Xeon).", "r²SCAN+rVV10 single point of a slab in our DFT code, 5 runs (96 to 240 atoms): 86 to 593 s each on 16 vCPUs (Intel Xeon)."]}